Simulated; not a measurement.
{"series": "Diffusion of Nb along the Σ3 (112)[1-10] symmetric tilt boundary of metals", "what_changes": "the host", "about": "These values are gathered from the members' own records, and the series may have further members that aren't given here. A pair of members is compared in the methods that have both. The methods disagree on it if two put it in opposite orders, each by more than any stated margin, and it's otherwise too close to tell if one is within that margin. Signs are counted likewise. A percentage is null where the mean size is within the margin. Agreement between methods doesn't show that they're right.", "quantities": [{"quantity": "activation energy in the easiest direction, in eV", "methods_and_checks": ["r²SCAN forms and saddles in the DFT code, from a learned potential's search, with the other methods as single points on those structures, scaled to their own lattices. They're at 0 K, with one defect in a small periodic cell. Each activation energy counts from the lowest state in its own cell, so a boundary that binds the mover can have a higher one than the crystal and still carry more. H, B, C, N and O were made to travel only as interstitials. This sort missed its lab check, of activation energies in metals. Differences between guests in one metal were off by 0.41 eV, or 148% of their measured size. Differences between metals' self-diffusion were off by 0.50 eV, or 54% of their measured size. Most guests' measurements are of the triple product, which includes segregation, and were compared with the route's top over the guest in the perfect crystal. The median of three of our higher-energy boundaries stood for a polycrystal. Each was taken in its easiest direction, though a real polycrystal needs the harder ones too."], "members": [{"member": "Cu (fcc)", "note": "For Nb in place of Cu, with one Cu vacancy, at the boundary: in this narrow cell it can travel through its periodic image, by a closed row of displaced atoms or by leaving a part of itself behind, which is no lone defect's route. Such forms, and the hops whose proposed paths do so, were set aside. ", "r²SCAN": 1.39, "PBEsol": 1.45, "RPBE": 1.16}, {"member": "Mo (bcc)", "r²SCAN": 4.0, "PBEsol": 3.83, "RPBE": 3.58}], "agreement": {"margin": 0.05, "all methods": {"on_each_member's_sign": {"agree": 2, "disagree": 0}, "on_each_pair's_order": {"agree": 1, "disagree": 0}}, "PBEsol against r²SCAN": {"on_each_member's_sign": {"agree": 2, "disagree": 0}, "on_each_pair's_order": {"agree": 1, "disagree": 0}, "mean_difference": -0.055, "mean_absolute_difference_as_percent_of_the_mean_size": 4.3, "mean_absolute_difference_in_changes_between_members_as_percent_of_their_mean_size": 8.8}, "RPBE against r²SCAN": {"on_each_member's_sign": {"agree": 2, "disagree": 0}, "on_each_pair's_order": {"agree": 1, "disagree": 0}, "mean_difference": -0.325, "mean_absolute_difference_as_percent_of_the_mean_size": 12.1, "mean_absolute_difference_in_changes_between_members_as_percent_of_their_mean_size": 7.3}}}, {"quantity": "segregation energy of the lowest state, in eV (negative where it's bound)", "methods_and_checks": ["r²SCAN forms and saddles in the DFT code, from a learned potential's search, with the other methods as single points on those structures, scaled to their own lattices. They're at 0 K, with one defect in a small periodic cell. Each activation energy counts from the lowest state in its own cell, so a boundary that binds the mover can have a higher one than the crystal and still carry more. H, B, C, N and O were made to travel only as interstitials. This sort missed its lab check, of activation energies in metals. Differences between guests in one metal were off by 0.41 eV, or 148% of their measured size. Differences between metals' self-diffusion were off by 0.50 eV, or 54% of their measured size. Most guests' measurements are of the triple product, which includes segregation, and were compared with the route's top over the guest in the perfect crystal. The median of three of our higher-energy boundaries stood for a polycrystal. Each was taken in its easiest direction, though a real polycrystal needs the harder ones too."], "members": [{"member": "Cu (fcc)", "note": "For Nb in place of Cu, with one Cu vacancy, at the boundary: in this narrow cell it can travel through its periodic image, by a closed row of displaced atoms or by leaving a part of itself behind, which is no lone defect's route. Such forms, and the hops whose proposed paths do so, were set aside. ", "r²SCAN": -0.37, "PBEsol": -0.34, "RPBE": -0.26}, {"member": "Mo (bcc)", "r²SCAN": 0.04, "PBEsol": 0.05, "RPBE": 0.04}], "agreement": {"margin": 0.05, "all methods": {"on_each_member's_sign": {"agree": 1, "disagree": 0, "too_close_to_tell": 1}, "on_each_pair's_order": {"agree": 1, "disagree": 0}}, "PBEsol against r²SCAN": {"on_each_member's_sign": {"agree": 1, "disagree": 0, "too_close_to_tell": 1}, "on_each_pair's_order": {"agree": 1, "disagree": 0}, "mean_difference": 0.02, "mean_absolute_difference_as_percent_of_the_mean_size": 9.8, "mean_absolute_difference_in_changes_between_members_as_percent_of_their_mean_size": 4.9}, "RPBE against r²SCAN": {"on_each_member's_sign": {"agree": 1, "disagree": 0, "too_close_to_tell": 1}, "on_each_pair's_order": {"agree": 1, "disagree": 0}, "mean_difference": 0.055, "mean_absolute_difference_as_percent_of_the_mean_size": 26.8, "mean_absolute_difference_in_changes_between_members_as_percent_of_their_mean_size": 26.8}}}, {"quantity": "activation energy in the easiest direction less the perfect crystal's, in eV", "methods_and_checks": ["r²SCAN forms and saddles in the DFT code, from a learned potential's search, with the other methods as single points on those structures, scaled to their own lattices. They're at 0 K, with one defect in a small periodic cell. Each activation energy counts from the lowest state in its own cell, so a boundary that binds the mover can have a higher one than the crystal and still carry more. H, B, C, N and O were made to travel only as interstitials. This sort missed its lab check, of activation energies in metals. Differences between guests in one metal were off by 0.41 eV, or 148% of their measured size. Differences between metals' self-diffusion were off by 0.50 eV, or 54% of their measured size. Most guests' measurements are of the triple product, which includes segregation, and were compared with the route's top over the guest in the perfect crystal. The median of three of our higher-energy boundaries stood for a polycrystal. Each was taken in its easiest direction, though a real polycrystal needs the harder ones too."], "members": [{"member": "Cu (fcc)", "note": "For Nb in place of Cu, with one Cu vacancy, at the boundary: in this narrow cell it can travel through its periodic image, by a closed row of displaced atoms or by leaving a part of itself behind, which is no lone defect's route. Such forms, and the hops whose proposed paths do so, were set aside. ", "r²SCAN": -0.39, "PBEsol": -0.44, "RPBE": -0.43}, {"member": "Mo (bcc)", "r²SCAN": -0.44, "PBEsol": -0.42, "RPBE": -0.4}], "agreement": {"margin": 0.05, "all methods": {"on_each_member's_sign": {"agree": 2, "disagree": 0}, "on_each_pair's_order": {"agree": 0, "disagree": 0, "too_close_to_tell": 1}}, "PBEsol against r²SCAN": {"on_each_member's_sign": {"agree": 2, "disagree": 0}, "on_each_pair's_order": {"agree": 0, "disagree": 0, "too_close_to_tell": 1}, "mean_difference": -0.015, "mean_absolute_difference_as_percent_of_the_mean_size": 8.4, "mean_absolute_difference_in_changes_between_members_as_percent_of_their_mean_size": null}, "RPBE against r²SCAN": {"on_each_member's_sign": {"agree": 2, "disagree": 0}, "on_each_pair's_order": {"agree": 0, "disagree": 0, "too_close_to_tell": 1}, "mean_difference": 0.0, "mean_absolute_difference_as_percent_of_the_mean_size": 9.6, "mean_absolute_difference_in_changes_between_members_as_percent_of_their_mean_size": null}}}, {"quantity": "activation energy of that mover's dilute flux in the easiest direction less the perfect crystal's, in eV (with the segregation energy counted)", "methods_and_checks": ["r²SCAN forms and saddles in the DFT code, from a learned potential's search, with the other methods as single points on those structures, scaled to their own lattices. They're at 0 K, with one defect in a small periodic cell. Each activation energy counts from the lowest state in its own cell, so a boundary that binds the mover can have a higher one than the crystal and still carry more. H, B, C, N and O were made to travel only as interstitials. This sort missed its lab check, of activation energies in metals. Differences between guests in one metal were off by 0.41 eV, or 148% of their measured size. Differences between metals' self-diffusion were off by 0.50 eV, or 54% of their measured size. Most guests' measurements are of the triple product, which includes segregation, and were compared with the route's top over the guest in the perfect crystal. The median of three of our higher-energy boundaries stood for a polycrystal. Each was taken in its easiest direction, though a real polycrystal needs the harder ones too."], "members": [{"member": "Cu (fcc)", "note": "For Nb in place of Cu, with one Cu vacancy, at the boundary: in this narrow cell it can travel through its periodic image, by a closed row of displaced atoms or by leaving a part of itself behind, which is no lone defect's route. Such forms, and the hops whose proposed paths do so, were set aside. ", "r²SCAN": -0.76, "PBEsol": -0.78, "RPBE": -0.68}, {"member": "Mo (bcc)", "r²SCAN": -0.41, "PBEsol": -0.37, "RPBE": -0.36}], "agreement": {"margin": 0.05, "all methods": {"on_each_member's_sign": {"agree": 2, "disagree": 0}, "on_each_pair's_order": {"agree": 1, "disagree": 0}}, "PBEsol against r²SCAN": {"on_each_member's_sign": {"agree": 2, "disagree": 0}, "on_each_pair's_order": {"agree": 1, "disagree": 0}, "mean_difference": 0.01, "mean_absolute_difference_as_percent_of_the_mean_size": 5.1, "mean_absolute_difference_in_changes_between_members_as_percent_of_their_mean_size": 17.1}, "RPBE against r²SCAN": {"on_each_member's_sign": {"agree": 2, "disagree": 0}, "on_each_pair's_order": {"agree": 1, "disagree": 0}, "mean_difference": 0.065, "mean_absolute_difference_as_percent_of_the_mean_size": 11.1, "mean_absolute_difference_in_changes_between_members_as_percent_of_their_mean_size": 8.6}}}]}